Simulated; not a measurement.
{"material": "A monolayer of SnS, of SnS's type, with added electrons or holes", "series": ["A monolayer of SnS, of SnS's type: the density of added electrons changes"], "method": "Plane-wave PAW DFT in VASP, for free-standing layers, in r²SCAN+rVV10, PBEsol, PBEsol with spin–orbit coupling and LDA at 500 eV and 20×20 k-points. Each method's structures were relaxed with no field or carriers, and their atoms are held, so only the electrons respond. Electrons are added, or for a negative density taken away, with Fermi–Dirac fillings at 300 K and a truncated Coulomb interaction. So their field is the same on both sides, as between two distant, equal gates. A point is null where that field would pull the electrons out into the vacuum. Energies are the electrons' free energies. There is no magnetism, and spin–orbit coupling only where it's named, though it can decide which valleys the carriers fill. VASP's BRMIX warning comes at the first mixing, since the runs start from neutral atoms. At −10, −3, −1, +1 and +3×10¹³ electrons/cm² the carriers can fill light pockets, so the values are from 38×38 k-points. The band edge there is interpolated between those points. Each layer's type of structure is assumed, and it may never have been made in that form. The FFT grids are set by hand, so that compared runs share them, and VASP warns wherever one is under its accurate size.", "definitions": "The layer has two puckered planes, in a rectangular cell of 4 atoms. Its polar shift is the metals' along x (armchair), against the chalcogens that they face across the layer. The top of the reversal is the highest point of the path by which every cell reverses at once, with the lattice held and with no field or carriers. The opposite polarity is the polar form's mirror image, with the same values. Each list runs over the stated points.", "known_errors": ["The response to carriers wasn't checked against measurements in these layers.", "With the atoms held, the lattice's own response is missing."], "added_electrons_1e13_per_cm2": [-10, -3, -1, 0, 1, 3], "polar form": {"Fermi_level_over_the_carriers'_band_edge_meV": {"r²SCAN+rVV10": [-158.0, -52.0, -4.0, null, 13.0, 68.0], "PBEsol": [-261.0, -136.0, -56.0, null, 39.0, 61.0], "PBEsol with spin–orbit coupling": [-261.0, -137.0, -57.0, null, 71.0, 103.0], "LDA": [-206.0, -108.0, -48.0, null, 14.0, 77.0]}}, "energies_meV_per_cell": {"the top of the reversal over the polar form": {"r²SCAN+rVV10": [89.61, 91.65, 93.65, 95.31, 89.13, 80.0], "PBEsol": [-1.7, 0.08, 1.37, 1.98, 1.22, 1.3], "LDA": [-0.61, -0.35, 0.31, 0.73, 0.91, 1.26]}}, "r²SCAN+rVV10_structure_of_the_polar_form": {"cell_A": [[4.3359, 0.0, 0.0], [0.0, 3.9647, 0.0], [0.0, 0.0, 17.0]], "fractional_positions": {"Sn": "0.0947 0.0000 0.5873; 0.5947 0.5000 0.4127", "S": "0.4962 0.5000 0.5618; 0.9962 0.0000 0.4382"}}, "run_times": ["r²SCAN+rVV10 relaxation in VASP, 3 runs (4 atoms): 389 to 1,069 s each on 16 vCPUs (AMD EPYC).", "r²SCAN+rVV10 relaxation in VASP, 4 runs (4 atoms): 437 to 1,038 s each on 8 vCPUs (AMD EPYC).", "r²SCAN+rVV10 elastic band in VASP (4 atoms): 1,858 s on 32 vCPUs (AMD EPYC).", "r²SCAN+rVV10 single point with carriers in VASP, 22 runs (4 atoms): 114 to 1,284 s each on 32 vCPUs (AMD EPYC, Intel Xeon).", "PBEsol relaxation in VASP, 6 runs (4 atoms): 135 to 446 s each on 8 vCPUs (AMD EPYC).", "PBEsol elastic band in VASP (4 atoms): 368 s on 32 vCPUs (AMD EPYC).", "PBEsol single point with carriers in VASP, 22 runs (4 atoms): 53 to 3,300 s each on 32 vCPUs (AMD EPYC, Intel Xeon).", "PBEsol single point with carriers and spin–orbit coupling in VASP, 11 runs (4 atoms): 344 to 5,416 s each on 32 vCPUs (AMD EPYC, Intel Xeon).", "LDA relaxation in VASP, 6 runs (4 atoms): 83 to 416 s each on 8 vCPUs (AMD EPYC).", "LDA elastic band in VASP (4 atoms): 435 s on 32 vCPUs (AMD EPYC).", "LDA single point with carriers in VASP, 22 runs (4 atoms): 46 to 3,324 s each on 32 vCPUs (AMD EPYC, Intel Xeon)."]}